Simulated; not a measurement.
{"series": "Pairs of a vacancy of Ga with a defect on a site of In in crystalline InGaZnO4 with Ga and Zn ordered, at the charge -1", "what_changes": "the partner", "about": "These values are gathered from the members' own records, and the series may have further members that aren't given here. A pair of members is compared in the methods that have both. The methods disagree on it if two put it in opposite orders, each by more than any stated margin, and it's otherwise too close to tell if one is within that margin. Signs are counted likewise. A percentage is null where the mean size is within the margin. Agreement between methods doesn't show that they're right.", "quantities": [{"quantity": "the relaxation volume with the Fermi level tied to the valence band's edge, in Å³", "methods_and_checks": ["Plane-wave PAW DFT, from supercells' stresses, with each method on its own lattice. Against measurements, and as a share of their mean size, HSE06 missed the volumes of 12 dopants in Si, Ge, GaAs and diamond by 20% on average, the pressure shifts of 16 levels in Si, Ge, GaAs and InP by 19%, and the traceless dipoles of 6 defects in Si and diamond by 26%, with every clear sign right. Most of those levels' shifts are largely the band's own. No other host was checked, and so no oxide or nitride."], "members": [{"member": "Hf on a site of In", "HSE06": 3.1, "DD-r²SCAN": 2.4, "HSEsol": 1.8}, {"member": "Sn on a site of In", "HSE06": 3.7, "DD-r²SCAN": 2.7, "HSEsol": 2.2}], "agreement": {"margin": 0.7, "all methods": {"on_each_member's_sign": {"agree": 2, "disagree": 0}, "on_each_pair's_order": {"agree": 0, "disagree": 0, "too_close_to_tell": 1}}, "DD-r²SCAN against HSE06": {"on_each_member's_sign": {"agree": 2, "disagree": 0}, "on_each_pair's_order": {"agree": 0, "disagree": 0, "too_close_to_tell": 1}, "mean_difference": -0.85, "mean_absolute_difference_as_percent_of_the_mean_size": 25.0, "mean_absolute_difference_in_changes_between_members_as_percent_of_their_mean_size": null}, "HSEsol against HSE06": {"on_each_member's_sign": {"agree": 2, "disagree": 0}, "on_each_pair's_order": {"agree": 0, "disagree": 0, "too_close_to_tell": 1}, "mean_difference": -1.4, "mean_absolute_difference_as_percent_of_the_mean_size": 41.2, "mean_absolute_difference_in_changes_between_members_as_percent_of_their_mean_size": null}}}]}